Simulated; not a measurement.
{"material": "P-3m1 ZrTe₂(0001) on Fm-3m SnF₃(111)", "family": "metals on semiconductors and insulators", "design": {"substrate": "SnF3", "film": "ZrTe2", "fit": 1}, "method": "One abrupt interface between two stoichiometric slabs in vacuum, at 0 K, with the film strained to the substrate. Indices are on the axes of each space group's standard setting. Each crystal was relaxed beforehand in r²SCAN+rVV10 in VASP. The learned potential PET-MAD ranked its faces and endings, and with D3 chose the arrangement, and but for magnetic metals and some other magnets set the film's thinning and inner displacements and each slab's far face, which DFT holds as they are. r²SCAN+rVV10 in our DFT code (PAW, 480 eV, dipole correction) relaxed up to 6 Å on each side of the interface, and the same atoms of each slab alone, for up to three pairs of endings. The values are those of the pair with the highest work of separation less the cost of its two cuts, which is the potential's less what the bare slabs gain in DFT. Band edges are those of the unstrained bulk crystals in HSE06, plus any spin–orbit shift from r²SCAN in VASP, lined up by the atoms' potentials in each slab's middle, and followed to the interface along any field there.", "check_against_measurements": {"summary": "The barriers were compared with published measurements on 249 pairs, whatever face was measured and with a pair's two barriers related by its measured gap, and were 0.45 eV off for electrons and 0.53 for holes (root mean square), with the largest misses on wide gaps. Their differences between two substrates under one metal beat predicting none, though for electrons only narrowly without the gaps of over 5 eV, but those between two metals on one substrate didn't: they were 0.44 eV off against 0.38, though 70% of those measured at 0.2 eV or more had the right sign. The works were compared with those of 62 pairs, mostly from liquid drops on ceramics or glass and then raised by 28% (the median by which the solid metals' calculated surface energies exceed their liquids' measured surface tensions), and were 0.76 J/m² too high on average, most of all on nitrides, SiC and diamond, and their differences were worse than predicting none (1.04 against 0.54 J/m²). The dipole is unchecked. Where two metals' barriers were calculated to differ by 0.65 eV or more, the measured difference was typically a third of that, so a ranking of metals is the calculation's, and may not hold in real contacts. The 25 electron barriers that were calculated at 0.6 eV or less, with 1.5 eV or more for holes, were 0.5 eV too low on average. About a fifth of the library was added after this comparison: most of its magnets, ordered alloys and semimetals, every crystal of over 24 atoms, and those with Pr, Nd or a noble gas. Eleven electron barriers with those metals, seven of them Cr's, were then 0.77 eV off, or 0.43 without Cr on BN, which was 2.2 eV too low. Three more were stopped unfinished.", "properties": {"electron barrier": {"bar": "missed, with an error in a change of substrate of 0.63 eV, against a bar of 0.40 and 1.31 for predicting no change", "least_change_taken_as_resolved": "0.65 eV"}, "hole barrier": {"bar": "missed, with an error in a change of substrate of 0.80 eV, against a bar of 0.40 and 1.71 for predicting no change", "least_change_taken_as_resolved": "0.8 eV"}}, "failed": {"a barrier's change between two metals on one substrate": "an error of 0.44 eV, against a bar of 0.40 and 0.38 for predicting no change", "work of separation": "an error in a change of 1.04 J/m², against a bar of 0.45 and 0.54 for predicting no change"}}, "known_limit": "Against measurements of liquid metals on crystals with a gap, this method's works of separation did worse than predicting no change. They are those of ideal, clean faces, and can be many times the measured ones, above all on diamond, SiC and nitrides. Our DFT code often warns that a k-mesh, which is shifted off Γ, lacks the crystal's symmetry. For 107 bulk crystals with that warning, the HSE06 gaps were within 0.1 eV of VASP's. Its effect on the slabs is untested.", "warnings": ["Nothing tests how far the two crystals would react in time, or whether this interface could be grown. Other faces, endings or oxygen contents can give very different values."], "caution": "Some of these results are doubtful; see the notes after them.", "substrate": {"formula": "SnF3", "space_group": "Fm-3m", "lattice_lengths_A": [8.683, 8.683, 8.683], "face": "(111)", "cells_in_the_ending": 2, "outer_planes_before_relaxing": "Sn, F₆ at 1.4 Å, Sn₂ at 2.5 Å", "on_the_relaxed_bare_face": "each element's outermost atom lies at a depth of 0.0 Å for F and 0.2 Å for Sn", "hse06_gap_eV": 3.97, "r2scan_rvv10_gap_without_spin_orbit_coupling_eV": 3.2, "spin_orbit_coupling_included": true, "bare_ionisation_energy_eV": 7.57, "bare_electron_affinity_eV": 3.6}, "film": {"formula": "ZrTe2", "space_group": "P-3m1", "lattice_lengths_A": [3.989, 3.989, 6.779], "face": "(0001)", "cells_in_the_ending": 1, "outer_planes_before_relaxing": "Te, Zr at 1.8 Å", "on_the_relaxed_bare_face": "each element's outermost atom lies at a depth of 0.0 Å for Te and 1.7 Å for Zr", "note": "The lattice lengths are the unstrained crystal's, and the bare levels the strained film's.", "bare_work_function_eV": 5.09}, "fit": "9 cells of ZrTe₂(0001) on 4 of SnF₃(111), with [2-1-10] along [10-1], in 130.6 Å² and 182 atoms; the film is strained by +2.6% and +2.6% in the plane and −2.8% along its normal", "values": {"electron_barrier_eV": 1.95, "hole_barrier_eV": 2.02, "work_of_separation_J_per_m2": 0.18, "shortest_distance_across_A": 3.13, "interface_dipole_eV": -0.46}, "standard_errors": {"electron_barrier_eV": 0.09, "hole_barrier_eV": 0.09, "interface_dipole_eV": 0.09}, "definitions": {"electron_barrier_eV": "The substrate's conduction edge less the Fermi level.", "hole_barrier_eV": "The Fermi level less the substrate's valence edge.", "work_of_separation_J_per_m2": "The energy to part the interface into two relaxed slabs, with the film still strained.", "shortest_distance_across_A": "The shortest distance between an atom of the substrate and one of the film.", "interface_dipole_eV": "How far joining raises the film's levels against the substrate's, from where a common vacuum level puts them.", "standard_errors": "Rough allowances for tied endings, a field in a slab, charge in r²SCAN's bands or a semimetal's gap on the k-mesh. They aren't statistical, and leave out the method's own error."}, "search": ["the learned potential PET-MAD, with D3's dispersion, relaxed 32 placings, and has a work of separation of 0.20 J/m² for this one", "SnF₃(111) is made neutral by a partly filled outer plane, and ends, before relaxing and in 2 cells of its face, in Sn, F₆ at 1.4 Å, Sn₂ at 2.5 Å", "ZrTe₂ ends, before relaxing and in one cell of its face, in Te, Zr at 1.8 Å"], "other_endings": [], "bonding": "shortest distance across 3.13 Å (Te–F, the film's atom first); contacts within 1.17 times their covalent radii and 0.7 Å of both atoms' shortest: none", "structure": {"cell_A": [[-12.279, 0.0, 0.0], [6.14, -10.634, 0.0], [0.0, 0.0, 43.2]], "symbols": "Sn F F F F F F Sn Sn F F F F F F Sn Sn F F F F F F Sn Sn F F F F F F Sn Sn F F F F F F Sn Sn F F F F F F Sn Sn F F F F F F Sn Sn F F F F F F Sn Sn F F F F F F Sn Sn F F F F F F Sn Sn F F F F F F Sn Sn F F F F F F Sn Sn F F F F F F Sn Sn F F F F F F Sn Sn F F F F F F Sn Sn F F F F F F Sn Te Zr Te Te Zr Te Te Zr Te Te Zr Te Te Zr Te Te Zr Te Te Zr Te Te Zr Te Te Zr Te Te Zr Te Te Zr Te Te Zr Te Te Zr Te Te Zr Te Te Zr Te Te Zr Te Te Zr Te Te Zr Te", "substrate_atoms": 128, "positions_from_the_learned_potential_A": [[-6.81, -3.98, 6.6], [-5.06, -5.11, 7.35], [-3.27, -7.34, 7.56], [-7.28, -4.28, 8.67], [-9.32, -3.76, 7.2], [-11.1, -0.73, 7.0], [-2.39, -4.88, 6.5], [-9.12, -5.26, 8.47], [-3.2, -5.4, 8.15], [-1.48, -5.79, 9.08], [-3.29, -3.53, 8.87], [-1.62, -0.86, 8.33], [3.81, -6.61, 9.73], [-6.67, -9.48, 9.98], [-4.09, -5.97, 9.8], [-3.07, -1.72, 10.32], [-6.19, -7.16, 10.45], [-1.4, -2.74, 11.79], [0.0, -5.16, 11.79], [-4.74, -2.74, 11.79], [-4.47, -8.05, 11.79], [-6.14, -5.16, 11.79], [1.4, -2.74, 11.79], [-6.14, -3.54, 12.93], [0.0, -3.54, 12.93], [1.4, -4.35, 14.08], [-0.0, -1.93, 14.08], [-4.47, -9.67, 14.08], [-4.74, -4.35, 14.08], [-3.07, -7.24, 14.08], [-1.4, -4.35, 14.08], [3.07, -5.32, 15.44], [-3.07, -5.32, 15.44], [-7.54, -6.28, 16.8], [-6.14, -8.71, 16.8], [1.4, -6.28, 16.8], [-1.4, -6.28, 16.8], [-3.07, -3.39, 16.8], [-4.74, -6.28, 16.8], [-3.07, -1.77, 17.94], [-6.14, -7.09, 17.94], [-4.74, -7.9, 19.09], [-6.14, -5.47, 19.09], [-4.47, -2.58, 19.09], [-1.67, -2.58, 19.09], [-0.0, -5.47, 19.09], [-7.54, -7.9, 19.09], [-5.97, -3.45, 20.47], [-0.02, -3.58, 20.52], [-3.67, -3.84, 21.27], [-3.01, -6.5, 20.97], [-7.88, -4.44, 21.58], [1.71, -4.67, 21.44], [-0.14, -1.8, 22.28], [-1.22, -4.92, 22.27], [-9.19, -5.3, 22.74], [-3.15, -5.27, 22.51], [-3.32, -6.93, 23.65], [-3.3, -4.2, 24.09], [-5.57, -10.3, 24.02], [-7.65, -6.0, 23.83], [-5.36, -8.52, 22.05], [-5.2, -5.64, 22.55], [-5.64, -7.24, 23.95], [-3.74, -9.29, 6.6], [-1.99, -10.43, 7.35], [-6.34, -2.02, 7.56], [-4.21, -9.59, 8.67], [-6.25, -9.08, 7.2], [-8.03, -6.04, 7.0], [0.67, -10.2, 6.5], [-6.05, -10.58, 8.47], [-6.27, -0.08, 8.15], [-4.55, -0.47, 9.08], [-0.22, -8.85, 8.87], [1.45, -6.18, 8.33], [0.74, -1.29, 9.73], [-9.74, -4.17, 9.98], [-7.16, -0.66, 9.8], [0.0, -7.04, 10.32], [-9.26, -1.84, 10.45], [1.67, -8.05, 11.79], [3.07, -10.48, 11.79], [-1.67, -8.05, 11.79], [-7.54, -2.74, 11.79], [-3.07, -10.48, 11.79], [4.47, -8.05, 11.79], [-3.07, -8.86, 12.93], [3.07, -8.86, 12.93], [4.47, -9.67, 14.08], [3.07, -7.24, 14.08], [-7.54, -4.35, 14.08], [-1.67, -9.67, 14.08], [-6.14, -1.93, 14.08], [1.67, -9.67, 14.08], [-6.14, -10.63, 15.44], [-0.0, -10.63, 15.44], [-10.61, -0.96, 16.8], [-9.21, -3.39, 16.8], [-1.67, -0.96, 16.8], [-4.47, -0.96, 16.8], [-0.0, -8.71, 16.8], [-7.81, -0.96, 16.8], [0.0, -7.09, 17.94], [-9.21, -1.77, 17.94], [-7.81, -2.58, 19.09], [-9.21, -0.15, 19.09], [-1.4, -7.9, 19.09], [1.4, -7.9, 19.09], [-3.07, -0.15, 19.09], [-10.61, -2.58, 19.09], [-3.02, -8.84, 20.36], [3.04, -8.88, 20.53], [-1.0, -10.02, 20.95], [-5.19, -1.27, 21.29], [-5.94, -10.52, 20.19], [4.5, -9.86, 22.26], [3.33, -6.94, 21.62], [1.26, -9.22, 22.25], [-5.91, -10.5, 22.11], [-6.15, -0.07, 22.51], [-5.29, -0.72, 24.11], [-1.52, -9.97, 23.62], [1.76, -6.14, 23.83], [-10.05, -0.39, 22.06], [-9.34, -3.52, 23.69], [-7.5, -1.67, 22.6], [-9.12, -1.21, 23.97], [-3.26, -4.23, 36.7], [-3.26, -6.6, 34.98], [-5.3, -5.42, 33.26], [-3.25, -4.25, 30.02], [-3.23, -6.62, 28.28], [-5.31, -5.4, 26.62], [-7.35, -4.23, 36.7], [-7.35, -6.6, 34.98], [2.88, -5.42, 33.26], [-7.32, -4.21, 30.05], [-7.38, -6.61, 28.37], [2.89, -5.4, 26.68], [0.84, -4.23, 36.7], [0.83, -6.6, 34.98], [-1.21, -5.42, 33.26], [0.8, -4.24, 30.05], [0.82, -6.61, 28.3], [-1.21, -5.42, 26.57], [-5.3, -0.69, 36.7], [-5.31, -3.06, 34.98], [-7.35, -1.87, 33.26], [-5.32, -0.67, 30.02], [-5.26, -3.03, 28.32], [-7.34, -1.89, 26.63], [-9.4, -0.69, 36.7], [-9.4, -3.06, 34.98], [0.84, -1.87, 33.26], [-9.38, -0.66, 30.04], [-9.42, -3.07, 28.37], [0.84, -1.88, 26.62], [-1.21, -0.69, 36.7], [-1.21, -3.06, 34.98], [-3.26, -1.87, 33.26], [-1.23, -0.7, 30.02], [-1.23, -3.07, 28.28], [-3.27, -1.88, 26.57], [-1.21, -7.78, 36.7], [-1.21, -10.15, 34.98], [-3.26, -8.96, 33.26], [-1.22, -7.78, 30.03], [-1.21, -10.12, 28.28], [-3.28, -8.97, 26.57], [-5.3, -7.78, 36.7], [-5.31, -10.15, 34.98], [4.93, -8.96, 33.26], [-5.28, -7.77, 30.03], [-5.32, -10.15, 28.35], [4.92, -8.95, 26.62], [2.88, -7.78, 36.7], [2.88, -10.15, 34.98], [0.84, -8.96, 33.26], [2.85, -7.8, 30.04], [2.86, -10.16, 28.28], [0.83, -8.95, 26.57]], "relaxed_positions_A": [[-6.81, -3.98, 6.6], [-5.06, -5.11, 7.35], [-3.27, -7.34, 7.56], [-7.28, -4.28, 8.67], [-9.32, -3.76, 7.2], [-11.1, -0.73, 7.0], [-2.39, -4.88, 6.5], [-9.12, -5.26, 8.47], [-3.2, -5.4, 8.15], [-1.48, -5.79, 9.08], [-3.29, -3.53, 8.87], [-1.62, -0.86, 8.33], [3.81, -6.61, 9.73], [-6.67, -9.48, 9.98], [-4.09, -5.97, 9.8], [-3.07, -1.72, 10.32], [-6.19, -7.16, 10.45], [-1.4, -2.74, 11.79], [0.0, -5.16, 11.79], [-4.74, -2.74, 11.79], [-4.47, -8.05, 11.79], [-6.14, -5.16, 11.79], [1.4, -2.74, 11.79], [-6.14, -3.54, 12.93], [0.0, -3.54, 12.93], [1.4, -4.35, 14.08], [0.0, -1.93, 14.08], [-4.47, -9.67, 14.08], [-4.74, -4.35, 14.08], [-3.07, -7.24, 14.08], [-1.4, -4.35, 14.08], [3.07, -5.32, 15.44], [-3.07, -5.32, 15.44], [-7.54, -6.28, 16.8], [-6.14, -8.71, 16.8], [1.4, -6.28, 16.8], [-1.4, -6.28, 16.8], [-3.07, -3.39, 16.8], [-4.74, -6.28, 16.8], [-3.07, -1.77, 17.94], [-6.14, -7.09, 17.94], [-4.74, -7.9, 19.09], [-6.14, -5.47, 19.09], [-4.47, -2.58, 19.09], [-1.67, -2.58, 19.09], [0.0, -5.47, 19.09], [-7.54, -7.9, 19.09], [-5.98, -3.45, 20.45], [-0.02, -3.59, 20.48], [-3.69, -3.86, 21.24], [-3.0, -6.52, 20.93], [-7.89, -4.46, 21.49], [1.7, -4.65, 21.42], [-0.15, -1.79, 22.24], [-1.22, -4.93, 22.23], [-9.18, -5.28, 22.7], [-3.14, -5.28, 22.47], [-3.31, -6.95, 23.59], [-3.3, -4.24, 24.06], [-5.6, -10.31, 24.01], [-7.63, -5.98, 23.77], [-5.37, -8.52, 22.05], [-5.19, -5.66, 22.51], [-5.62, -7.23, 23.91], [-3.74, -9.29, 6.6], [-1.99, -10.43, 7.35], [-6.34, -2.02, 7.56], [-4.21, -9.59, 8.67], [-6.25, -9.08, 7.2], [-8.03, -6.04, 7.0], [0.67, -10.2, 6.5], [-6.05, -10.58, 8.47], [-6.27, -0.08, 8.15], [-4.55, -0.47, 9.08], [-0.22, -8.85, 8.87], [1.45, -6.18, 8.33], [0.74, -1.29, 9.73], [-9.74, -4.17, 9.98], [-7.16, -0.66, 9.8], [0.0, -7.04, 10.32], [-9.26, -1.84, 10.45], [1.67, -8.05, 11.79], [3.07, -10.48, 11.79], [-1.67, -8.05, 11.79], [-7.54, -2.74, 11.79], [-3.07, -10.48, 11.79], [4.47, -8.05, 11.79], [-3.07, -8.86, 12.93], [3.07, -8.86, 12.93], [4.47, -9.67, 14.08], [3.07, -7.24, 14.08], [-7.54, -4.35, 14.08], [-1.67, -9.67, 14.08], [-6.14, -1.93, 14.08], [1.67, -9.67, 14.08], [-6.14, -10.63, 15.44], [0.0, -10.63, 15.44], [-10.61, -0.96, 16.8], [-9.21, -3.39, 16.8], [-1.67, -0.96, 16.8], [-4.47, -0.96, 16.8], [0.0, -8.71, 16.8], [-7.81, -0.96, 16.8], [0.0, -7.09, 17.94], [-9.21, -1.77, 17.94], [-7.81, -2.58, 19.09], [-9.21, -0.15, 19.09], [-1.4, -7.9, 19.09], [1.4, -7.9, 19.09], [-3.07, -0.15, 19.09], [-10.61, -2.58, 19.09], [-3.01, -8.83, 20.33], [3.04, -8.87, 20.49], [-1.01, -9.99, 20.91], [-5.21, -1.28, 21.27], [-5.9, -10.5, 20.18], [4.5, -9.86, 22.22], [3.3, -6.95, 21.59], [1.25, -9.22, 22.22], [-5.92, -10.5, 22.1], [-6.16, -0.06, 22.47], [-5.33, -0.71, 24.08], [-1.54, -9.96, 23.57], [1.79, -6.09, 23.82], [-10.06, -0.39, 22.06], [-9.29, -3.5, 23.63], [-7.52, -1.64, 22.56], [-9.11, -1.19, 23.93], [-3.27, -4.24, 36.71], [-3.28, -6.61, 34.99], [-5.32, -5.42, 33.27], [-3.26, -4.26, 30.05], [-3.24, -6.61, 28.3], [-5.32, -5.4, 26.63], [-7.37, -4.24, 36.71], [-7.37, -6.61, 34.99], [2.87, -5.42, 33.27], [-7.34, -4.23, 30.07], [-7.38, -6.61, 28.37], [2.88, -5.41, 26.67], [0.82, -4.24, 36.71], [0.82, -6.61, 34.99], [-1.23, -5.42, 33.27], [0.8, -4.25, 30.07], [0.82, -6.6, 28.32], [-1.21, -5.43, 26.58], [-5.32, -0.7, 36.71], [-5.32, -3.07, 34.99], [-7.36, -1.88, 33.27], [-5.33, -0.68, 30.05], [-5.27, -3.03, 28.36], [-7.34, -1.9, 26.63], [-9.41, -0.7, 36.71], [-9.41, -3.07, 34.99], [0.82, -1.88, 33.27], [-9.4, -0.67, 30.04], [-9.42, -3.07, 28.38], [0.82, -1.9, 26.62], [-1.23, -0.7, 36.71], [-1.23, -3.07, 34.99], [-3.27, -1.88, 33.27], [-1.23, -0.7, 30.04], [-1.24, -3.07, 28.31], [-3.27, -1.88, 26.59], [-1.23, -7.79, 36.71], [-1.23, -10.15, 34.99], [-3.27, -8.97, 33.27], [-1.23, -7.79, 30.05], [-1.22, -10.12, 28.3], [-3.28, -8.97, 26.57], [-5.32, -7.79, 36.71], [-5.32, -10.15, 34.99], [4.91, -8.97, 33.27], [-5.3, -7.79, 30.04], [-5.33, -10.16, 28.33], [4.9, -8.96, 26.62], [2.87, -7.79, 36.71], [2.86, -10.15, 34.99], [0.82, -8.97, 33.27], [2.85, -7.8, 30.07], [2.85, -10.15, 28.31], [0.82, -8.96, 26.58]], "largest_force_eV_per_A": 0.061}, "notes_on_the_results": {"warnings": ["SnF₃'s bare levels, and so the dipole, are those of its partly filled plane, and may be far from a real surface's. So may the line-up, where the crystals hardly bond.", "ZrTe₂ has few states at its Fermi level, which its faces, strain or doping can therefore move, and it's calculated without spin–orbit coupling. On this k-mesh its slab shows a gap of 0.17 eV, within which that level is unsure, and the standard errors allow half of it.", "The joined cell has rearranged, moving an atom of F in SnF₃ by 2.3 Å, and another search could end elsewhere.", "Alone, the slab of SnF₃ has rearranged, moving an atom of F by 2.2 Å, much as in the joined cell. Its bare levels are that slab's, and the work is measured against it."]}, "run_times": ["structure search with the learned potential PET-MAD and D3 (182 atoms): 998 s on 16 vCPUs (AMD EPYC).", "r²SCAN+rVV10 potentials and edges of a bulk crystal in our DFT code (8 atoms): 5 s on 16 vCPUs (AMD EPYC).", "HSE06 band edges of a bulk crystal in our DFT code (8 atoms): 7 s on 16 vCPUs (AMD EPYC).", "r²SCAN+rVV10 relaxation of a slab in our DFT code, 3 runs (54 to 182 atoms): 32 to 557 s each on 16 vCPUs (AMD EPYC).", "r²SCAN+rVV10 single point of a slab in our DFT code (182 atoms): 299 s on 60 vCPUs (Intel Xeon).", "r²SCAN+rVV10 single point of a slab in our DFT code, 2 runs (54 to 128 atoms): 78 to 195 s each on 16 vCPUs (AMD EPYC)."]}